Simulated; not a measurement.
{"formula": "Mg2Rh4AlSi", "space_group": "P4/mmm", "property": "plasma frequency and Fermi velocity", "method": {"name": "r²SCAN", "program": "The DFT code and BoltzTraP2 26.3.1", "known_error": "In our tests on 28 metals, its plasma frequencies missed the measured ones by 13% in the median and were mostly too high, most of all in the magnets Fe and FeSn, at 1.7 and 2.6 times the measured."}, "notes": ["BoltzTraP2 interpolated the bands from 450 irreducible k-points. The sums over the Fermi surface are at 300 K, without spin–orbit coupling. The plasma frequency is Drude's, unscreened. All electrons are taken to have one mean free path λ, which isn't calculated. Correlations that make electrons heavier are left out."], "values": {"plasma_frequency_eV": 4.81, "rms_fermi_velocity_1e5_m_per_s": 8.19, "resistivity_times_mean_free_path_1e-16_ohm_m2": 19.1, "lowest_plasma_frequency_eV": 4.62, "highest_plasma_frequency_eV": 4.91, "resistivity_times_mean_free_path_along_best_axis_1e-16_ohm_m2": 18.5, "resistivity_times_mean_free_path_along_worst_axis_1e-16_ohm_m2": 20.6}, "structure": {"cell": {"a": 4.233, "c": 6.002}, "sites": [["Mg", "1a", 0, 0, 0], ["Mg", "1d", 0.5, 0.5, 0.5], ["Rh", "4i", 0, 0.5, 0.2433], ["Al", "1b", 0, 0, 0.5], ["Si", "1c", 0.5, 0.5, 0]], "relaxed_in": "r²SCAN", "starting_structure": "a guess, made by putting other elements into a known structure and scaling its cell"}, "ground_state": {"method": "r²SCAN", "program": "dft", "energy_above_hull_meV_per_atom": 0, "magnetic_order": "none"}, "notes_on_the_results": {"notes": ["The plasma frequency is 4.91 eV in the ab plane and 4.62 along c, with a root mean square of 4.81. On their own k-mesh, these sums have 0.18 states per eV and atom at the Fermi level.", "The resistivity times λ is 18.5 × 10⁻¹⁶ Ω m² in the ab plane and 20.6 along c, with a harmonic mean of 19.1."]}, "run_times": {"this_property": ["r²SCAN single point with band energies, 2 runs (8 atoms, 392 k-points): 13 s (bands at 75 k-points) and 15 s (bands at 189 k-points) on 4 vCPUs (AMD EPYC).", "r²SCAN single point with band energies, 3 runs (8 atoms, 392 k-points): from 7 s (bands at 320 k-points) to 9 s (bands at 450 k-points) on 16 vCPUs (AMD EPYC), summing to 24 s.", "BoltzTraP2, band interpolation and Boltzmann transport, 3 runs (8 atoms, 6 bands): from 9 s (189 irreducible k-points) to 12 s (75 irreducible k-points) on 4 vCPUs (AMD EPYC), summing to 32 s.", "Together these used 10 vCPU-minutes."]}}